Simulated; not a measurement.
{"material": "F-43m BP(110) on Imma Zn₂SnO₄(100) [spinel (110)]", "family": "junctions of semiconductors and insulators", "design": {"substrate": "Zn2SnO4", "film": "BP", "fit": 1}, "method": "One abrupt interface between two stoichiometric slabs in vacuum, at 0 K, with the film strained to the substrate. Indices are on the axes of each space group's standard setting. Each crystal was relaxed beforehand in r²SCAN+rVV10 in VASP. The learned potential PET-MAD ranked its faces and endings, and with D3 chose the arrangement, and but for magnetic metals and some other magnets set the film's thinning and inner displacements and each slab's far face, which DFT holds as they are. r²SCAN+rVV10 in our DFT code (PAW, 480 eV, dipole correction) relaxed up to 6 Å on each side of the interface, and the same atoms of each slab alone, for up to three pairs of endings. The values are those of the pair with the highest work of separation less the cost of its two cuts, which is the potential's less what the bare slabs gain in DFT. Band edges are those of the unstrained bulk crystals in HSE06, plus any spin–orbit shift from r²SCAN in VASP, lined up by the atoms' potentials in each slab's middle, and followed to the interface along any field there.", "check_against_measurements": {"summary": "The valence offsets were compared with published measurements on 103 pairs, whatever face was measured, and the conduction offsets on 40, many of them derived from measured gaps. They were 0.91 and 0.93 eV off (root mean square). Half of the valence offsets were within 0.38 eV, but 19 missed by over 1 eV, and the worst by 3.9 eV. Sorted afterwards, those with a face that is said to be made neutral by a partly filled plane, or with a warning of a field, did no better than predicting no change, and those with a gap of over 6 eV were about 1.2 eV off. The work and the dipole are unchecked. About a fifth of the library was added after this comparison: most of its magnets, ordered alloys and semimetals, every crystal of over 24 atoms, and those with Pr, Nd or a noble gas.", "properties": {"valence offset": {"bar": "missed, with a mean error in a change of 0.92 eV, against a bar of 0.35 and 1.76 for predicting no change", "least_change_taken_as_resolved": "0.95 eV"}, "conduction offset": {"bar": "missed, with a mean error in a change of 0.70 eV, against a bar of 0.35 and 1.42 for predicting no change", "least_change_taken_as_resolved": "0.95 eV"}}}, "known_limit": "Our DFT code often warns that a k-mesh, which is shifted off Γ, lacks the crystal's symmetry. For 107 bulk crystals with that warning, the HSE06 gaps were within 0.1 eV of VASP's. Its effect on the slabs is untested.", "warnings": ["Zn₂SnO₄ is a small ordered cell, which stands for a crystal whose mixed atoms are usually disordered. Its gap and band edges may differ from a random one's by a few tenths of an eV.", "Nothing tests how far the two crystals would react in time, or whether this interface could be grown. Other faces, endings or oxygen contents can give very different values."], "caution": "Some of these results are doubtful; see the notes after them.", "substrate": {"formula": "Zn2SnO4", "space_group": "Imma", "lattice_lengths_A": [5.984, 6.236, 8.66], "face": "(100)", "cells_in_the_ending": 1, "outer_planes_before_relaxing": "ZnSnO₂, Zn₂O₄ at 1.5 Å, Zn₂Sn₂O₄ at 3.0 Å (the cut goes through a plane of Zn₂Sn₂O₄, and leaves it partly filled, with ZnSnO₂)", "on_the_relaxed_bare_face": "each element's outermost atom lies at a depth of 0.0 Å for O, 0.7 Å for Sn and 0.9 Å for Zn", "hse06_gap_eV": 2.82, "r2scan_rvv10_gap_without_spin_orbit_coupling_eV": 1.53, "spin_orbit_coupling_included": true, "bare_ionisation_energy_eV": 7.66, "bare_electron_affinity_eV": 4.84}, "film": {"formula": "BP", "space_group": "F-43m", "lattice_lengths_A": [4.527, 4.527, 4.527], "face": "(110)", "cells_in_the_ending": 1, "outer_planes_before_relaxing": "BP, BP at 1.6 Å", "on_the_relaxed_bare_face": "each element's outermost atom lies at a depth of 0.0 Å for P and 0.5 Å for B", "note": "The lattice lengths are the unstrained crystal's, and the bare levels the strained film's.", "hse06_gap_eV": 1.95, "r2scan_rvv10_gap_without_spin_orbit_coupling_eV": 1.38, "spin_orbit_coupling_included": false, "bare_ionisation_energy_eV": 5.81, "bare_electron_affinity_eV": 3.86}, "fit": "4 cells of BP(110) on 1 of Zn₂SnO₄(100), with [1-10] along [010], in 54.0 Å² and 224 atoms; the film is strained by −2.6% and −4.3% in the plane and +1.5% along its normal", "values": {"valence_offset_eV": 1.86, "conduction_offset_eV": 1.0, "work_of_separation_J_per_m2": 1.81, "shortest_distance_across_A": 1.54, "interface_dipole_eV": 0.01, "alignment": "staggered (type II), with the lower conduction edge in Zn₂SnO₄ and the higher valence edge in BP"}, "standard_errors": {"work_of_separation_J_per_m2": 0.12, "valence_offset_eV": 0.31, "conduction_offset_eV": 0.31, "interface_dipole_eV": 0.45, "shortest_distance_across_A": 0.04}, "definitions": {"valence_offset_eV": "The film's valence edge less the substrate's.", "conduction_offset_eV": "The film's conduction edge less the substrate's.", "work_of_separation_J_per_m2": "The energy to part the interface into two relaxed slabs, with the film still strained.", "shortest_distance_across_A": "The shortest distance between an atom of the substrate and one of the film.", "interface_dipole_eV": "How far joining raises the film's levels against the substrate's, from where a common vacuum level puts them.", "standard_errors": "Rough allowances for tied endings, a field in a slab, charge in r²SCAN's bands or a semimetal's gap on the k-mesh. They aren't statistical, and leave out the method's own error."}, "search": ["the learned potential PET-MAD, with D3's dispersion, relaxed 32 placings of 2 pairs of endings, and has a work of separation of 1.82 J/m² for this one", "Zn₂SnO₄ ends, before relaxing and in one cell of its face, in ZnSnO₂, Zn₂O₄ at 1.5 Å, Zn₂Sn₂O₄ at 3.0 Å (the cut goes through a plane of Zn₂Sn₂O₄, and leaves it partly filled, with ZnSnO₂)", "BP ends, before relaxing and in one cell of its face, in BP, BP at 1.6 Å", "Zn₂SnO₄'s indices are on its ordered cell's axes, and its (100) is the (110) face of its parent spinel"], "other_endings": ["in the same DFT with Zn₂SnO₄ ending in ZnO₂, Zn₂Sn₂O₄ at 1.5 Å, Zn₂O₄ at 3.0 Å (the cut goes through a plane of Zn₂O₄, and leaves it partly filled, with ZnO₂), which ranks 0.10 J/m² behind: valence offset +2.48 eV, conduction offset +1.61 eV, dipole +0.91 eV and work of separation 1.57 J/m², with a bare ionisation energy of 7.37 eV for Zn₂SnO₄ and B–O nearest across (its joined cell's furthest atom, of Zn, moved 0.72 Å; less sure, for charge in r²SCAN's own bands and states deep in a bare slab's gap)", "another pair of endings ties with the first, in this ranking or in the potential's alone, so its values could have come first"], "bonding": "shortest distance across 1.54 Å (P–O, the film's atom first); contacts within 1.17 times their covalent radii and 0.7 Å of both atoms' shortest: P–O 3.7 per nm² at 1.54–1.58 Å, B–Zn 1.9 per nm² at 2.05 Å, B–Sn 1.9 per nm² at 2.21 Å", "structure": {"cell_A": [[6.236, 0.0, 0.0], [0.0, 8.66, 0.0], [0.0, 0.0, 60.48]], "symbols": "Zn Sn O O O O Zn Zn O O Zn Zn Sn Sn O O O O O O Zn Zn O O Zn Zn Sn Sn O O O O O O Zn Zn O O Zn Zn Sn Sn O O O O O O Zn Zn O O Zn Zn Sn Sn O O O O O O Zn Zn O O Zn Zn Sn Sn O O O O O O Zn Zn O O Zn Zn Sn Sn O O O O O O Zn Zn O O Zn Zn Sn Sn O O O O O O Zn Zn O O Zn Sn O O B P B P B P B P B P B P B P B P B P B P B P B P B P B P B P B P B P B P B P B P B P B P B P B P B P B P B P B P B P B P B P B P B P B P B P B P B P B P B P B P B P B P B P B P B P B P B P B P B P B P B P B P B P B P B P B P", "substrate_atoms": 112, "positions_from_the_learned_potential_A": [[0.74, 5.5, 7.39], [0.14, 8.66, 7.23], [0.67, 1.8, 6.79], [6.04, 6.8, 6.6], [1.66, 8.51, 8.49], [4.75, 8.6, 8.39], [1.65, 1.9, 8.47], [4.63, 6.72, 8.68], [1.52, 4.31, 8.51], [4.72, 4.63, 8.58], [4.68, 1.18, 9.89], [1.56, 7.45, 10.05], [3.13, 4.35, 9.88], [6.2, 4.28, 10.0], [3.19, 6.37, 10.03], [3.03, 2.31, 9.82], [6.18, 6.35, 10.03], [0.12, 2.26, 9.94], [4.64, 4.3, 11.37], [1.58, 4.3, 11.33], [4.68, 6.45, 11.51], [1.57, 2.18, 11.46], [4.67, 8.65, 11.56], [1.56, 0.05, 11.59], [1.56, 5.55, 12.96], [4.68, 3.11, 12.96], [0.0, 0.0, 12.96], [3.12, 0.0, 12.96], [0.11, 2.04, 12.96], [6.13, 6.62, 12.96], [3.01, 2.04, 12.96], [3.22, 6.62, 12.96], [1.56, 0.01, 14.36], [4.68, 8.65, 14.36], [1.56, 2.16, 14.46], [4.68, 6.49, 14.46], [1.56, 4.32, 14.55], [4.68, 4.34, 14.55], [4.68, 1.22, 15.95], [1.56, 7.44, 15.95], [3.12, 4.33, 15.95], [0.0, 4.33, 15.95], [3.22, 6.37, 15.95], [3.01, 2.29, 15.95], [6.13, 6.37, 15.95], [0.11, 2.29, 15.95], [4.68, 4.34, 17.35], [1.56, 4.32, 17.35], [4.68, 6.49, 17.45], [1.56, 2.16, 17.45], [4.68, 8.65, 17.54], [1.56, 0.01, 17.54], [1.56, 5.55, 18.94], [4.68, 3.11, 18.94], [0.0, 0.0, 18.94], [3.12, 0.0, 18.94], [0.11, 2.04, 18.94], [6.13, 6.62, 18.94], [3.01, 2.04, 18.94], [3.22, 6.62, 18.94], [1.56, 0.01, 20.34], [4.68, 8.65, 20.34], [1.56, 2.16, 20.44], [4.68, 6.49, 20.44], [1.56, 4.32, 20.54], [4.68, 4.34, 20.54], [4.68, 1.22, 21.94], [1.56, 7.44, 21.94], [3.12, 4.33, 21.94], [0.0, 4.33, 21.94], [3.22, 6.37, 21.94], [3.01, 2.29, 21.94], [6.13, 6.37, 21.94], [0.11, 2.29, 21.94], [4.68, 4.34, 23.33], [1.56, 4.32, 23.33], [4.68, 6.49, 23.43], [1.56, 2.16, 23.43], [4.68, 8.65, 23.53], [1.56, 0.01, 23.53], [1.56, 5.55, 24.93], [4.68, 3.11, 24.93], [0.0, 0.0, 24.93], [3.12, 0.0, 24.93], [0.11, 2.04, 24.93], [6.13, 6.62, 24.93], [3.01, 2.04, 24.93], [3.22, 6.62, 24.93], [1.57, 0.05, 26.33], [4.67, 8.62, 26.31], [1.58, 2.22, 26.36], [4.64, 6.45, 26.39], [1.61, 4.32, 26.55], [4.62, 4.34, 26.54], [4.61, 1.18, 27.93], [1.61, 7.52, 27.93], [3.12, 4.32, 28.1], [6.23, 4.32, 27.82], [3.18, 6.34, 28.01], [3.0, 2.31, 27.97], [0.01, 6.39, 27.83], [0.01, 2.25, 27.85], [4.82, 4.59, 29.31], [1.4, 4.02, 29.36], [4.91, 6.75, 29.19], [1.43, 1.88, 29.18], [4.32, 8.59, 29.34], [1.46, 0.0, 29.56], [6.16, 4.07, 30.86], [3.01, 8.33, 30.8], [4.81, 2.66, 31.18], [4.79, 7.05, 31.27], [1.71, 3.23, 53.38], [0.15, 4.17, 53.88], [0.15, 5.13, 52.09], [1.71, 1.89, 52.05], [1.71, 2.96, 50.42], [0.15, 4.07, 50.44], [0.15, 5.12, 48.81], [1.71, 1.9, 48.81], [1.71, 2.96, 47.18], [0.15, 4.06, 47.18], [0.15, 5.12, 45.56], [1.71, 1.9, 45.56], [1.71, 2.96, 43.93], [0.15, 4.06, 43.93], [0.15, 5.12, 42.31], [1.71, 1.9, 42.31], [1.71, 2.96, 40.68], [0.15, 4.06, 40.68], [0.15, 5.12, 39.06], [1.71, 1.9, 39.06], [1.71, 2.96, 37.44], [0.16, 4.07, 37.43], [0.15, 5.13, 35.81], [1.7, 1.9, 35.81], [1.68, 2.97, 34.18], [0.16, 4.11, 34.15], [0.22, 5.16, 32.56], [1.68, 2.03, 32.43], [1.71, 7.56, 53.38], [0.15, 8.5, 53.88], [0.15, 0.8, 52.09], [1.71, 6.22, 52.05], [1.71, 7.29, 50.42], [0.15, 8.4, 50.44], [0.15, 0.79, 48.81], [1.71, 6.22, 48.81], [1.71, 7.29, 47.18], [0.15, 8.39, 47.18], [0.15, 0.79, 45.56], [1.71, 6.22, 45.56], [1.71, 7.29, 43.93], [0.15, 8.39, 43.93], [0.15, 0.79, 42.31], [1.71, 6.22, 42.31], [1.71, 7.29, 40.68], [0.15, 8.39, 40.68], [0.15, 0.79, 39.06], [1.71, 6.22, 39.06], [1.72, 7.29, 37.43], [0.16, 8.38, 37.45], [0.16, 0.78, 35.84], [1.72, 6.23, 35.8], [1.75, 7.29, 34.17], [0.17, 8.36, 34.2], [0.18, 1.02, 32.87], [1.76, 6.29, 32.41], [4.83, 3.23, 53.38], [3.27, 4.17, 53.88], [3.27, 5.13, 52.09], [4.83, 1.89, 52.05], [4.83, 2.96, 50.42], [3.27, 4.07, 50.44], [3.27, 5.12, 48.81], [4.83, 1.9, 48.81], [4.83, 2.96, 47.18], [3.27, 4.06, 47.18], [3.27, 5.12, 45.56], [4.83, 1.9, 45.56], [4.83, 2.96, 43.93], [3.27, 4.06, 43.93], [3.27, 5.12, 42.31], [4.83, 1.9, 42.31], [4.83, 2.96, 40.68], [3.27, 4.06, 40.68], [3.27, 5.12, 39.06], [4.83, 1.9, 39.06], [4.84, 2.96, 37.44], [3.27, 4.05, 37.45], [3.28, 5.11, 35.84], [4.85, 1.9, 35.81], [4.86, 2.96, 34.17], [3.27, 4.02, 34.21], [3.26, 5.32, 32.88], [4.79, 1.85, 32.49], [4.83, 7.56, 53.38], [3.27, 8.5, 53.88], [3.27, 0.8, 52.09], [4.83, 6.22, 52.05], [4.83, 7.29, 50.42], [3.27, 8.4, 50.44], [3.27, 0.79, 48.81], [4.83, 6.22, 48.81], [4.83, 7.29, 47.18], [3.27, 8.39, 47.18], [3.27, 0.79, 45.56], [4.83, 6.22, 45.56], [4.83, 7.29, 43.93], [3.27, 8.39, 43.93], [3.27, 0.79, 42.31], [4.83, 6.22, 42.31], [4.83, 7.29, 40.68], [3.27, 8.39, 40.68], [3.27, 0.79, 39.06], [4.83, 6.22, 39.06], [4.83, 7.29, 37.44], [3.27, 8.4, 37.44], [3.27, 0.81, 35.82], [4.83, 6.23, 35.82], [4.81, 7.3, 34.19], [3.27, 8.43, 34.19], [3.2, 0.86, 32.64], [4.89, 6.16, 32.56]], "relaxed_positions_A": [[0.74, 5.5, 7.39], [0.14, 8.66, 7.23], [0.67, 1.8, 6.79], [6.04, 6.8, 6.6], [1.66, 8.51, 8.49], [4.75, 8.6, 8.39], [1.65, 1.9, 8.47], [4.63, 6.72, 8.68], [1.52, 4.31, 8.51], [4.72, 4.63, 8.58], [4.68, 1.18, 9.89], [1.56, 7.45, 10.05], [3.13, 4.35, 9.88], [6.2, 4.28, 10.0], [3.19, 6.37, 10.03], [3.03, 2.31, 9.82], [6.18, 6.35, 10.03], [0.12, 2.26, 9.94], [4.64, 4.3, 11.37], [1.58, 4.3, 11.33], [4.68, 6.45, 11.51], [1.57, 2.18, 11.46], [4.67, 8.65, 11.56], [1.56, 0.05, 11.59], [1.56, 5.55, 12.96], [4.68, 3.11, 12.96], [0.0, 0.0, 12.96], [3.12, 0.0, 12.96], [0.11, 2.04, 12.96], [6.13, 6.62, 12.96], [3.01, 2.04, 12.96], [3.22, 6.62, 12.96], [1.56, 0.01, 14.36], [4.68, 8.65, 14.36], [1.56, 2.16, 14.46], [4.68, 6.49, 14.46], [1.56, 4.32, 14.55], [4.68, 4.34, 14.55], [4.68, 1.22, 15.95], [1.56, 7.44, 15.95], [3.12, 4.33, 15.95], [0.0, 4.33, 15.95], [3.22, 6.37, 15.95], [3.01, 2.29, 15.95], [6.13, 6.37, 15.95], [0.11, 2.29, 15.95], [4.68, 4.34, 17.35], [1.56, 4.32, 17.35], [4.68, 6.49, 17.45], [1.56, 2.16, 17.45], [4.68, 8.65, 17.54], [1.56, 0.01, 17.54], [1.56, 5.55, 18.94], [4.68, 3.11, 18.94], [0.0, 0.0, 18.94], [3.12, 0.0, 18.94], [0.11, 2.04, 18.94], [6.13, 6.62, 18.94], [3.01, 2.04, 18.94], [3.22, 6.62, 18.94], [1.56, 0.01, 20.34], [4.68, 8.65, 20.34], [1.56, 2.16, 20.44], [4.68, 6.49, 20.44], [1.56, 4.32, 20.54], [4.68, 4.34, 20.54], [4.68, 1.22, 21.94], [1.56, 7.44, 21.94], [3.12, 4.33, 21.94], [0.0, 4.33, 21.94], [3.22, 6.37, 21.94], [3.01, 2.29, 21.94], [6.13, 6.37, 21.94], [0.11, 2.29, 21.94], [4.68, 4.34, 23.33], [1.56, 4.32, 23.33], [4.68, 6.49, 23.43], [1.56, 2.16, 23.43], [4.68, 8.65, 23.53], [1.56, 0.01, 23.53], [1.56, 5.55, 24.93], [4.68, 3.11, 24.93], [0.0, 0.0, 24.93], [3.12, 0.0, 24.93], [0.11, 2.04, 24.93], [6.13, 6.62, 24.93], [3.01, 2.04, 24.93], [3.22, 6.62, 24.93], [1.57, 0.05, 26.32], [4.67, 8.62, 26.3], [1.59, 2.22, 26.37], [4.64, 6.45, 26.39], [1.61, 4.32, 26.54], [4.62, 4.34, 26.54], [4.62, 1.19, 27.92], [1.62, 7.53, 27.93], [3.11, 4.33, 28.1], [6.24, 4.32, 27.82], [3.19, 6.35, 28.01], [3.0, 2.32, 27.97], [0.01, 6.39, 27.82], [0.02, 2.26, 27.85], [4.81, 4.6, 29.29], [1.41, 4.04, 29.34], [4.93, 6.76, 29.2], [1.44, 1.9, 29.2], [4.35, 8.59, 29.32], [1.49, 0.01, 29.55], [6.12, 4.08, 30.84], [3.04, 8.34, 30.8], [4.79, 2.67, 31.19], [4.76, 7.04, 31.27], [1.71, 3.22, 53.39], [0.15, 4.16, 53.9], [0.16, 5.12, 52.1], [1.72, 1.89, 52.07], [1.72, 2.95, 50.43], [0.16, 4.06, 50.46], [0.16, 5.11, 48.82], [1.71, 1.89, 48.82], [1.71, 2.95, 47.2], [0.16, 4.05, 47.2], [0.16, 5.11, 45.57], [1.71, 1.89, 45.57], [1.71, 2.95, 43.95], [0.16, 4.05, 43.95], [0.16, 5.11, 42.32], [1.71, 1.89, 42.32], [1.71, 2.95, 40.7], [0.16, 4.05, 40.7], [0.16, 5.11, 39.08], [1.71, 1.89, 39.08], [1.71, 2.95, 37.45], [0.16, 4.06, 37.45], [0.15, 5.12, 35.82], [1.7, 1.89, 35.82], [1.66, 2.96, 34.19], [0.15, 4.11, 34.16], [0.19, 5.16, 32.55], [1.69, 2.04, 32.4], [1.71, 7.55, 53.39], [0.15, 8.49, 53.9], [0.16, 0.79, 52.1], [1.72, 6.22, 52.07], [1.72, 7.28, 50.43], [0.16, 8.39, 50.46], [0.16, 0.78, 48.82], [1.71, 6.22, 48.82], [1.71, 7.28, 47.2], [0.16, 8.38, 47.2], [0.16, 0.78, 45.57], [1.71, 6.22, 45.57], [1.71, 7.28, 43.95], [0.16, 8.38, 43.95], [0.16, 0.78, 42.32], [1.71, 6.22, 42.32], [1.71, 7.28, 40.7], [0.16, 8.38, 40.7], [0.16, 0.78, 39.08], [1.71, 6.22, 39.08], [1.72, 7.28, 37.45], [0.15, 8.38, 37.46], [0.16, 0.78, 35.86], [1.72, 6.21, 35.81], [1.76, 7.27, 34.18], [0.18, 8.36, 34.22], [0.18, 1.03, 32.87], [1.74, 6.29, 32.39], [4.83, 3.22, 53.39], [3.27, 4.16, 53.9], [3.28, 5.12, 52.1], [4.83, 1.89, 52.07], [4.84, 2.95, 50.43], [3.28, 4.06, 50.46], [3.27, 5.11, 48.82], [4.83, 1.89, 48.82], [4.83, 2.95, 47.2], [3.27, 4.05, 47.2], [3.27, 5.11, 45.57], [4.83, 1.89, 45.57], [4.83, 2.95, 43.95], [3.27, 4.05, 43.95], [3.27, 5.11, 42.32], [4.83, 1.89, 42.32], [4.83, 2.95, 40.7], [3.27, 4.05, 40.7], [3.27, 5.11, 39.08], [4.83, 1.89, 39.08], [4.84, 2.95, 37.45], [3.28, 4.04, 37.47], [3.28, 5.11, 35.86], [4.84, 1.89, 35.81], [4.85, 2.96, 34.18], [3.25, 4.02, 34.24], [3.25, 5.32, 32.89], [4.79, 1.87, 32.5], [4.83, 7.55, 53.39], [3.27, 8.49, 53.9], [3.28, 0.79, 52.1], [4.83, 6.22, 52.07], [4.84, 7.28, 50.43], [3.28, 8.39, 50.46], [3.27, 0.78, 48.82], [4.83, 6.22, 48.82], [4.83, 7.28, 47.2], [3.27, 8.38, 47.2], [3.27, 0.78, 45.57], [4.83, 6.22, 45.57], [4.83, 7.28, 43.95], [3.27, 8.38, 43.95], [3.27, 0.78, 42.32], [4.83, 6.22, 42.32], [4.83, 7.28, 40.7], [3.27, 8.38, 40.7], [3.27, 0.78, 39.08], [4.83, 6.22, 39.08], [4.83, 7.28, 37.45], [3.27, 8.39, 37.45], [3.27, 0.8, 35.84], [4.83, 6.22, 35.82], [4.82, 7.3, 34.2], [3.27, 8.42, 34.21], [3.2, 0.87, 32.65], [4.87, 6.18, 32.58]], "largest_force_eV_per_A": 0.054}, "notes_on_the_results": {"warnings": ["Zn₂SnO₄'s bare levels, and so the dipole, are those of its partly filled plane, and may be far from a real surface's. So may the line-up, where the crystals hardly bond.", "Alone, the slab of BP has states deep in its gap, as a face that isn't fully reconstructed does. Its bare levels, the dipole and the work may therefore be far from a real surface's, and so may the line-up where the crystals hardly bond.", "The joined cell has rearranged, moving an atom of O in Zn₂SnO₄ by 1.9 Å, and another search could end elsewhere.", "The crystals have begun to react or mix, and the values include that. These atoms have lost at least half of their shortest bonds to their own crystal, and are bonded to the other: 1 O of Zn₂SnO₄ (from Zn to P)."]}, "run_times": ["structure search with the learned potential PET-MAD and D3 (224 atoms): 597 s on 16 vCPUs (AMD EPYC).", "r²SCAN+rVV10 potentials and edges of a bulk crystal in our DFT code, 2 runs (2 to 14 atoms): 6 to 10 s each on 16 vCPUs (AMD EPYC, Intel Xeon).", "HSE06 band edges of a bulk crystal in our DFT code, 2 runs (2 to 14 atoms): 7 to 15 s each on 16 vCPUs (AMD EPYC, Intel Xeon).", "r²SCAN+rVV10 relaxation of a slab in our DFT code, 5 runs (112 to 224 atoms): 89 to 669 s each on 16 vCPUs (AMD EPYC).", "r²SCAN+rVV10 single point of a slab in our DFT code, 5 runs (112 to 224 atoms): 55 to 391 s each on 16 vCPUs (AMD EPYC, Intel Xeon)."]}